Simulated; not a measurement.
{"property": "binding of a point defect to a dislocation", "host": "Ru", "host_structure": "hcp", "dislocation": "basal ⟨a⟩ edge dislocation", "burgers_vector": "1/3⟨11-20⟩, 2.69 Å long", "line": "⟨1-100⟩", "glide_plane": "(0001)", "defect": "Ag in place of Ru", "series": ["Substitutes for Ru, and its vacancy, at the basal ⟨a⟩ edge dislocation in Ru, by defect", "Ag in place of Ru at the dislocations of Ru, by dislocation", "Substitutional Ag at the basal ⟨a⟩ edge dislocation in hcp elements, by host"], "definition": "The defect's energy in the perfect crystal less that at its best place found at the core, each over the same cell without it, so that a positive value means attraction. The defect is defined by the atoms added and removed, and may take any shape.", "cell": "A periodic cell of 744 atoms, 9.3 Å long along the line, has two straight dislocations of opposite sign. Each lies 23 Å from the nearest other, and the cell was strained to cancel its mean normal stresses across the line, which leaves shear stresses of up to 1.7 GPa. Like dislocations repeat every 42 Å on a glide plane, which makes a split or spread core narrower than a lone one. One dislocation takes the defect.", "method": "Plane-wave PAW DFT in our DFT code, at 0 K, with no vibrations or spin–orbit coupling. Every run has a cutoff of 330 eV (the middle of its fade, and below the program's default for many elements), with our DFT code's larger frozen core for Ru, and Gaussian smearing of 0.25 eV. PBEsol relaxed the structures, at its own lattice. The values in r²SCAN and RPBE are single points on those, scaled to each one's own volume. Each supercell's energy follows our DFT code's search for lower electronic states, magnetic ones included. The reference is a perfect supercell of 256 atoms with the same length along the line. Forces are under 0.02 eV/Å, with the atoms over 11 Å across the line from the defect held, on a 1×1×2 k-mesh that is shifted by a quarter step. Half-shifted meshes of 2×3×7 and 3×3×7 in the two cells, run from the same moments with no new search, change PBEsol's binding by +0.02 eV, which is added to each method's value. They also decide between places within 0.08 eV.", "search": "At the core the learned potential PET-MAD made 47 relaxations, from unlike sites and from random leaps. DFT relaxed 6 structures: the lowest of those and some sites picked for their strain or bonding. The perfect crystal was searched likewise, with 1 in DFT.", "known_errors": "This kind of calculation narrowly missed its check against measurements. r²SCAN gave 9 of 13 bindings within a factor of 1.5 (median error 18%), while H in Al, N in Fe, O in Ta and Ag in Al were 36 to 70% too weak. Differences between like cases had 13 of 16 signs right, but a median error of 53%, where 50% was allowed. That covers only the hosts Al, Fe, Ni, Cu, Ag, Ta and W. In a test with embedded-atom potentials, this cell bound a vacancy 35% more strongly in Mg and 9% more strongly in Zr than a cell over twice as wide. In 5 DFT repeats, a line at least half as long again changed the binding by 0.015 eV (3%) on average. In 11 random cases, a search twice as wide and from another seed changed none by over 0.03 eV (3%). On nine bindings in Al, Cu, Mo and W, eight of them in smaller cells, r²SCAN in VASP differed by 0.012 eV (2%) on average, and by at most 0.035 eV (9%). On 27 in Al, Nb and Ta it differed by 0.029 eV (4%) on average, and most for Fe, whose moments differed too: by 0.12 eV (14%) in Ta, and by 0.23 eV in Nb, where our DFT code found no binding. In 58 tests of r²SCAN, PBEsol and RPBE on small cells, these settings gave forces within 0.5% of those at 600 eV with the default cores.", "binding_energy_eV": {"PBEsol": 1.53, "r²SCAN": 1.67, "RPBE": 1.58}, "agreement": "All find attraction. They span 0.14 eV, or 9% of their mean size.", "by_place": {"about": "PBEsol's binding at each unlike place that it relaxed, on the relaxations' mesh, plus the finer meshes' change of the best place's binding. So the other rows can be 0.1 eV off.", "columns": ["x from the core's middle (Å)", "y", "the clean site's volume (% over the crystal's)", "nearest atoms", "binding (eV)"], "rows": [[0.3, 1.8, 8.9, "10 Ru at 2.59–3.02 Å", 1.53], [-1.2, 1.8, 11.2, "11 Ru at 2.59–3.17 Å", 1.42], [3.2, 1.8, 12.0, "13 Ru at 2.62–3.19 Å", 1.07], [-3.5, -0.3, -2.5, "11 Ru at 2.56–2.75 Å", 0.54], [8.3, -10.9, -0.2, "12 Ru at 2.68–2.73 Å", 0.0, "between the dislocations"], [-2.3, -2.6, -5.0, "12 Ru at 2.57–2.80 Å", -0.23]]}, "structures_in_PBEsol": {"about": "Of the main states. Atoms are given in Å from the guest, with z along the line, and at the core y normal to (0001). The crystal's nearest neighbours are 2.66 Å apart. A Löwdin charge depends on its basis, and suits only a comparison of the two places.", "clean_core": {"atoms_unlike_the_crystal's_by_common_neighbour_analysis_in_4.66_ang_of_line": {"fcc": 4, "other": 10}}, "at_the_core": {"ang_from_the_core's_middle": 1.8, "side": "away from the extra half-plane (stretched)", "clean_site's_Voronoi_volume_percent_over_the_crystal's": 8.9, "nearest_atoms": "10 Ru at 2.59–3.02 Å", "ang_off_its_site": 0.22, "host_atoms_that_moved_over_0.3_bonds": 0, "Lowdin_charge_e": 0.48, "moment_added_to_the_cell_muB": 0.0, "atoms": ["Ag 0.00 0.00 0.00", "Ru -0.05 -2.35 -1.08", "Ru -0.01 2.09 1.57", "Ru -1.55 2.09 -0.83", "Ru 1.56 2.11 -0.82", "Ru 1.18 -2.28 1.28", "Ru -1.26 -2.29 1.28", "Ru 1.82 -0.02 2.32", "Ru -1.85 -0.05 2.34", "Ru 1.81 0.01 -2.39", "Ru -1.85 -0.02 -2.39", "Ru -3.24 0.04 -0.07", "Ru 3.24 0.04 -0.07", "Ru 2.41 -2.21 -1.02", "Ru -2.50 -2.23 -1.01", "Ru -0.01 2.01 -3.08", "Ru 2.94 2.14 1.48", "Ru -2.94 2.12 1.49"]}, "in_the_perfect_crystal": {"nearest_atoms": "12 Ru at 2.68–2.73 Å", "ang_off_its_site": 0.0, "host_atoms_that_moved_over_0.3_bonds": 0, "Lowdin_charge_e": 0.56, "moment_added_to_the_cell_muB": 0.0, "atoms": ["Ag 0.00 0.00 0.00", "Ru 0.00 2.18 1.57", "Ru 1.36 -2.18 -0.79", "Ru 0.00 -2.18 1.57", "Ru 1.36 2.18 -0.79", "Ru -1.36 -2.18 -0.79", "Ru -1.36 2.18 -0.79", "Ru 1.37 0.00 -2.36", "Ru 1.36 0.00 2.36", "Ru -1.37 0.00 -2.36", "Ru 2.73 0.00 0.00", "Ru -1.37 0.00 2.36", "Ru -2.73 0.00 0.00", "Ru 2.69 2.12 1.55", "Ru 2.69 -2.12 1.55", "Ru 0.00 -2.12 -3.10", "Ru 0.00 2.12 -3.10", "Ru -2.69 -2.12 1.55", "Ru -2.69 2.12 1.55"]}}, "run_times": ["PBEsol relaxation of the host alone in the dipole's cell, with a search for lower electronic states, in our DFT code (744 atoms): 293 s on one H200.", "a search of a defect's sites and shapes, with the learned potential PET-MAD, 2 runs (256 to 744 atoms): 87 to 261 s each on 16 vCPUs (AMD EPYC).", "PBEsol relaxation of the defect in the dipole's cell, with a search for lower electronic states, in our DFT code, 6 runs (744 atoms): 195 to 214 s each on one H200.", "PBEsol single point of the host alone in the dipole's cell, on a finer mesh, in our DFT code (744 atoms): 172 s on one H200.", "PBEsol single point of the defect in the dipole's cell, on a finer mesh, in our DFT code (744 atoms): 179 s on one H200.", "r²SCAN single point of the defect in the dipole's cell, with a search for lower electronic states, in our DFT code (744 atoms): 340 s on one H200.", "r²SCAN single point of the host alone in the dipole's cell, with a search for lower electronic states, in our DFT code (744 atoms): 313 s on one H200.", "RPBE single point of the defect in the dipole's cell, with a search for lower electronic states, in our DFT code (744 atoms): 189 s on one H200.", "RPBE single point of the host alone in the dipole's cell, with a search for lower electronic states, in our DFT code (744 atoms): 185 s on one H200.", "PBEsol relaxation of the host alone in the perfect supercell, with a search for lower electronic states, in our DFT code (256 atoms): 671 s on 16 vCPUs (AMD EPYC).", "PBEsol relaxation of the defect in the perfect supercell, with a search for lower electronic states, in our DFT code (256 atoms): 594 s on 16 vCPUs (AMD EPYC).", "PBEsol single point of the host alone in the perfect supercell, on a finer mesh, in our DFT code (256 atoms): 28 s on one H200.", "PBEsol single point of the defect in the perfect supercell, on a finer mesh, in our DFT code (256 atoms): 26 s on one H200.", "r²SCAN single point of the defect in the perfect supercell, with a search for lower electronic states, in our DFT code (256 atoms): 1,049 s on 16 vCPUs (AMD EPYC).", "r²SCAN single point of the host alone in the perfect supercell, with a search for lower electronic states, in our DFT code (256 atoms): 1,040 s on 16 vCPUs (AMD EPYC).", "RPBE single point of the defect in the perfect supercell, with a search for lower electronic states, in our DFT code (256 atoms): 557 s on 16 vCPUs (AMD EPYC).", "RPBE single point of the host alone in the perfect supercell, with a search for lower electronic states, in our DFT code (256 atoms): 582 s on 16 vCPUs (AMD EPYC)."]}